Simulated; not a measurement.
{"film": "amorphous In–Ga–Zn oxide (In:Ga:Zn = 4:2:3)", "defect": "a doubly ionised oxygen vacancy", "series": "Oxygen vacancies in whole cells of amorphous In–Ga–Zn oxides, from film to film", "method": "Plane-wave PAW DFT in our DFT code, at the one k-point (¼, ¼, ¼) and at the film's own fixed lattice. r²SCAN found the structures, with the middle of a smooth cutoff at 330 eV in the searches and then at 540 eV. HSE06, DD-PBE0 and HISS are single points at those structures, at 510 eV. DD-PBE0 has 1/ε∞ = 0.267 of exact exchange, by the film's calculated ε∞, and HISS is a double range-separated hybrid. An even number of electrons was relaxed without spin, and then tested for a lower magnetic state in r²SCAN, but not in the hybrids. \"HSE06, relaxed\" has each structure converged again in HSE06. The search alone was at the k-point (½, ½, ½). A site is named by the metals about its O in the perfect film. A vacancy's site is the O's place that is left over when all O are matched to those by the least movement. The vacancy was relaxed at every O, and again with each near O halfway into it. Further starts came from a learned potential, which relaxed nine hard shakes at every O, and annealed the 16 lowest sites for 16 ps at up to 900 K. The neutral vacancy was relaxed at every O and about the lowest ionised forms, with metals drawn together, but had no anneal of its own, which may raise the level. A neutral form counts only if it keeps its electrons, though one that gives them to the conduction band may lie lower. A minimum or a hop wasn't kept if its atoms that move over 0.5 Å (16 or more, for a neutral form) form a chain across the cell, and so join their own images. A glass can relax for good when it's disturbed. So at low or limiting minima the defect was undone and the film relaxed, and any gain of over 0.05 eV was added back there, and at each minimum that is nearer to that film than to the first. That test can miss a gain, so a low site may still owe some of its depth to one. It can also find a gain that a form hadn't taken, which puts that form too high. A vacancy's O was put back in its own place and in other holes, 24 of them for the lowest sites. Hops between those minima were then tried in rounds, the likeliest to carry the flow first, by nudged elastic bands, and each saddle was converged and relaxed down both sides. It gets the lesser of their gains, and lies no lower than either. A converged elastic band also joins its own ends, at its top, and a low one that failed to was run longer, with twice the images. A band can step over a narrow saddle or a gain, or pass through a minimum or a hop that spans the cell, and so may join its ends too low. A minimum's chain across the cell was counted from the first film. But once the search had ended, up to two refused minima of charge +2 were tested further, if they lay over 0.05 eV under the lowest and had no chain as counted from a film that had relaxed for good. Each was kept if it stayed that low after more tests for a gain, and also after allowing for its change against plain vacancies in a cell four times as large. A gain that those tests found was also added back at any kept minimum that is nearer to its film than to every earlier one. The long-range barrier is the top of the lowest way that was found from a site to its own periodic image, over the cell's lowest site, without the zero-point energy. The diffusivity D is that of one defect in equilibrium on the whole periodic network, as the mean of three axes. The search aims at the lowest way in any direction, so D is often that of one channel, which repeats from cell to cell. Rates are from harmonic transition-state theory with quantum modes and no thermal expansion, times Skodje and Truhlar's tunnelling factor for a parabolic barrier. A prefactor is one saddle's rate divided by exp(−barrier/kT), so it includes the zero-point energy, which the barrier leaves out. Every method's rate has r²SCAN's prefactor, in which any other mode within 15 cm⁻¹ of zero counts as 15. The modes are the whole cell's, at the search's settings. A site's share of the time includes its vibrations' free energy, and a rate from the lowest site counts only for that site's share. Only the sites and saddles that matter most were converged at 540 eV, and have their own hybrids and modes. The rest keep the search's energies, moved as those moved on average, though a hybrid can reorder them by a few tenths of an eV. A linear fit of ours, of the hybrids' energies to interatomic distances, then picked any further minima of charge +2 that a hybrid might put under the lowest, and up to three of those were converged too. One was passed over if it lay in another relaxed film, or if its own or a neighbour's undoing showed a gain in r²SCAN, or by that fit one of over half its depth in a hybrid. No value is the fit's. It also picked saddles to converge, where their assumed heights made a hybrid's way across seem too low or too high. A step's free energy is never taken as lower than that of either end. Where unconverged minima more than halved D in that way, the weightiest were converged too. A missed hop would make D too low, and a missed deeper site too high. A real film also has rarer and deeper sites than one cell, and other defects that trap, so fewer defects should move more slowly there. A formation energy has the Fermi level at the same method's conduction edge, with the atoms at rest, counts O from ½O₂ and H from ½H₂, and has Kumagai and Oba's correction for a charge's images, as the mean over the cell's converged structures at that charge. The level is the Fermi level at which the lowest forms that were found at the two charges tie, wherever they lie in the cell. It's counted from that edge, so one in the gap is negative. D is the vacancy's, as the net flow of O that it carries, and not a tracer's. D at the edge is for the Fermi level at the conduction edge, if the ionised vacancy freely becomes the cell's lowest neutral one, which is assumed not to move. That one's hops would raise it, and a lower neutral form would lower it. It leaves out the charge +1, and the change in vibrations between those two. In, Ga and Zn count as bonded to O within 2.65, 2.35 and 2.5 Å, and to H within 2.45, 2.2 and 2.25. A bond to O is broken or made if it passes that by 0.15 Å on both sides.", "film's_making": "The film is modelled by 6 cubic, periodic and stoichiometric cells of 168 atoms, with no surface and no hydrogen of their own. A learned potential cooled each from a melt, at 10 K/ps from 1,900 to 700 K, at no pressure. 2 more of this film's cells were dropped for beginning to crystallise. r²SCAN relaxed the cells to zero pressure, though a cube keeps a shear stress of about 1 GPa, and aged them: it put a vacancy (neutral, and +2) or a proton at each O, or a hydride beside each metal atom, relaxed, undid that and relaxed again, and kept any form that was over 0.04 eV lower with no O–O or metal–metal bond. A wider search can still find lower ones. A sputtered or ALD film isn't made so, and its structure may differ.", "known_errors": "An ionised vacancy's change fills much of so small a cell, so one cell's figures are rough. In six cells of different compositions, r²SCAN's search went on with more starts at every O, about 65% more hops and a longer anneal at 1,000 K. That found a lower way across in three, by 0.10 to 0.32 eV, and moved the barrier by 0.13 eV (root mean square; 9%) and D at 300 °C by 0.9 of a decade. In 12 cells the lowest site and the two weightiest saddles were converged again in a cell eight times as large, in r²SCAN at the lower cutoff and with no new search. The heights of 19 saddles moved by 0.27 eV (root mean square; 19% of the mean barrier), and by up to 0.8, while 5 didn't converge. None of those cells was of lowered density. A minimum that is nearer to several relaxed films than to the first takes the greatest of their gains, which may be too much. At the search's own sites every method takes r²SCAN's gain, which the lowest has in about a third of the cells. Some of a site's depth in a hybrid may be a gain of the film's that r²SCAN lacks. The remaining tests were of single hops in such films. At the full cutoff and with opposite finite differences, 12 hops' r²SCAN prefactors moved by 0.08 of a decade (root mean square; 20%), but the harmonic approximation itself wasn't tested. At the same structures, 31 r²SCAN barriers differed in VASP by 0.05 eV (root mean square; 6%). Against the RPA at the same structures, 36 barriers of defects with H were on average 12% lower in r²SCAN, and 7 to 8% in HSE06 and DD-PBE0, while HISS's scattered by 12%. For 24 of bare vacancies, the root mean square difference was 5% in HSE06 and DD-PBE0, 10% in r²SCAN and 14% in HISS.", "lab_check": "We found no measured barrier or rate that is known to be this defect's, so these values are unchecked. Models of films' anneals and transistors' drift that were built on like calculations have missed their tests against measurements.", "cell": {"name": "cell 4", "atoms": "In32 Ga16 Zn24 O96", "side_Å": 12.96, "film's_density_g/cm³": 6.04, "defects_per_cm³": "5e+20"}, "search": "709 relaxations and 624 tried hops gave 450 minima and 306 saddles that were kept. Of those, 6 sites and 11 tops were converged at 540 eV and kept, which in r²SCAN at 300 °C have 98% of the defect's time and 78% of the resistance. The main ones are given.", "lowest_sites": [{"site": "O 87 (In2Zn)", "film's_change": {"furthest_move": "Zn by 1.56 Å", "move_over_0.5_Å": "1 Zn, 2 O and 1 In", "bonds_broken": "2 In–O and 2 Zn–O", "bonds_made": "1 In–O, 1 Ga–O and 2 Zn–O"}, "over_the_lowest_eV": {"r²SCAN": 0.0, "HSE06": 0.0, "DD-PBE0": 0.0, "HISS": 0.0, "HSE06, relaxed": 0.0}, "share_of_the_defect's_time_in_r²SCAN": {"100 °C": "1%", "400 °C": "0%"}}, {"site": "O 106 (InGa2Zn)", "film's_change": {"furthest_move": "O by 2.33 Å", "move_over_0.5_Å": "6 O, 3 Zn and 2 In", "bonds_broken": "4 In–O and 3 Zn–O", "bonds_made": "3 In–O, 1 Ga–O and 4 Zn–O"}, "over_the_lowest_eV": {"r²SCAN": 0.05, "HSE06": 0.06, "DD-PBE0": 0.06, "HISS": 0.15, "HSE06, relaxed": 0.06}, "share_of_the_defect's_time_in_r²SCAN": {"100 °C": "4%", "400 °C": "3%"}}, {"site": "O 106 (InGa2Zn)", "film's_change": {"furthest_move": "O by 2.02 Å", "move_over_0.5_Å": "7 O, 2 Zn, 1 In and 1 Ga", "bonds_broken": "4 In–O, 1 Ga–O and 2 Zn–O", "bonds_made": "3 In–O, 2 Ga–O and 3 Zn–O"}, "over_the_lowest_eV": {"r²SCAN": 0.08, "HSE06": 0.11, "DD-PBE0": 0.12, "HISS": 0.21, "HSE06, relaxed": 0.11}, "share_of_the_defect's_time_in_r²SCAN": {"100 °C": "54%", "400 °C": "51%"}}], "lowest_way_across_in_r²SCAN": {"sites": "O 151 (In3Zn), O 106 (InGa2Zn), O 87 (In2Zn), O 142 (In2Ga2), O 132 (In3Zn), O 153 (In2Zn2), O 151 (In3Zn)"}, "limiting_steps": [{"step": "O moves into the vacancy", "top": "a saddle", "sites": ["In2Zn2", "In3Zn"], "O_moves_Å": 1.72, "film's_change": {"furthest_move": "O by 1.72 Å", "move_over_0.5_Å": "3 O and 1 Zn", "bonds_broken": "1 In–O", "bonds_made": "2 Zn–O"}, "moving_O's_metals": "Zn at 1.91 Å (4 O), In at 2.22 Å (5 O), In at 2.39 Å (6 O)", "atoms_within_3.5_Å_of_the_moving_O_xyz": "O 0.00 0.00 0.00; Zn -0.34 1.83 0.42; In 1.33 -0.80 1.58; In -2.08 -0.74 -0.91; O -2.64 0.77 0.47; O 0.82 -2.66 0.82; Zn 1.45 0.48 -2.53; In 0.98 -2.53 -1.21; O -0.90 -2.11 -1.97; O 1.71 2.52 0.25; O 3.09 -0.44 0.49; O -2.25 -2.05 0.98; In -2.40 -0.37 2.23; O 1.40 0.80 2.93", "imaginary_wavenumber_cm⁻¹": 96, "over_the_lowest_site_eV": {"r²SCAN": 1.25, "HSE06": 1.28, "DD-PBE0": 1.29, "HISS": 1.37, "HSE06, relaxed": 1.29}, "prefactor_from_r²SCAN's_lowest_site_THz": {"100 °C": 350.0, "200 °C": 340.0, "300 °C": 330.0, "400 °C": 320.0}, "share_of_the_network's_resistance_in_r²SCAN": {"100 °C": "44%", "400 °C": "17%"}}, {"step": "the film rearranges about the defect", "top": "a saddle", "sites": ["In3Zn"], "O_moves_Å": 1.19, "film's_change": {"furthest_move": "O by 1.19 Å", "move_over_0.5_Å": "3 O and 1 Zn", "bonds_broken": "1 In–O and 3 Zn–O", "bonds_made": "1 In–O, 1 Ga–O and 2 Zn–O"}, "moving_O's_metals": "Ga at 1.86 Å (4 O), In at 2.13 Å (5 O), In at 2.39 Å (6 O)", "atoms_within_3.5_Å_of_the_moving_O_xyz": "O 0.00 0.00 0.00; Ga 0.48 -0.72 1.65; In -1.28 1.68 -0.33; In 0.82 -2.02 -0.99; O 1.99 -0.24 -1.81; In 2.64 0.88 -0.09; O 2.07 0.23 1.86; O -2.67 0.47 0.78; Ga -2.48 -1.38 0.25; O 1.34 -2.31 1.11; O -1.17 -2.63 -0.35; O -0.01 2.30 -1.98; O -0.93 -0.96 2.78; O -0.46 1.97 2.72", "imaginary_wavenumber_cm⁻¹": 66, "over_the_lowest_site_eV": {"r²SCAN": 1.25, "HSE06": 1.31, "DD-PBE0": 1.32, "HISS": 1.47, "HSE06, relaxed": 1.31}, "prefactor_from_r²SCAN's_lowest_site_THz": {"100 °C": 910.0, "200 °C": 750.0, "300 °C": 680.0, "400 °C": 640.0}, "share_of_the_network's_resistance_in_r²SCAN": {"100 °C": "19%", "400 °C": "16%"}, "sets_the_barrier_in": ["HSE06", "DD-PBE0", "HISS", "HSE06, relaxed"]}, {"step": "O moves into the vacancy", "top": "a saddle", "sites": ["In2Zn2", "In3Zn"], "O_moves_Å": 2.25, "film's_change": {"furthest_move": "O by 2.25 Å", "move_over_0.5_Å": "2 O and 1 Zn", "bonds_broken": "2 In–O and 1 Ga–O", "bonds_made": "1 Ga–O and 1 Zn–O"}, "moving_O's_metals": "Zn at 1.94 Å (4 O), In at 2.04 Å (5 O), In at 2.19 Å (6 O)", "atoms_within_3.5_Å_of_the_moving_O_xyz": "O 0.00 0.00 0.00; Zn 0.05 0.44 1.89; In 1.62 -0.18 -1.23; In -2.07 0.42 -0.56; Ga -0.71 -2.00 1.02; O -1.68 -1.77 -0.65; O -1.85 0.77 1.77; O 0.40 -1.43 2.45; O 1.58 1.51 2.18; O -1.28 0.97 -2.64; O 0.69 -1.54 -2.62; O 1.48 1.92 -2.04; O 3.21 0.69 -0.15; In -0.42 2.78 -1.75; O -2.22 2.60 -0.56", "over_the_lowest_site_eV": {"r²SCAN": 1.29, "HSE06": 1.3, "DD-PBE0": 1.31, "HISS": 1.39, "HSE06, relaxed": 1.3}, "share_of_the_network's_resistance_in_r²SCAN": {"100 °C": "12%", "400 °C": "4%"}, "sets_the_barrier_in": ["r²SCAN"]}], "long-range_barrier_eV": {"r²SCAN": 1.29, "HSE06": 1.31, "DD-PBE0": 1.32, "HISS": 1.47, "HSE06, relaxed": 1.31}, "its_range_across_methods": {"eV": 0.18}, "that_barrier_plus_the_lowest_site's_formation_energy_eV": {"r²SCAN": 3.02, "HSE06": 3.2, "DD-PBE0": 3.99, "HISS": 4.41, "HSE06, relaxed": 3.26}, "plainly_relaxed_vacancies_over_the_lowest_site_in_r²SCAN_eV": {"least": 0.21, "median": 1.46}, "level_(+2/0)_between_the_lowest_forms,_from_the_conduction_edge_eV": {"r²SCAN": 0.5, "HSE06": 0.31, "DD-PBE0": -0.05, "HISS": -0.01, "HSE06, relaxed": 0.29}, "diffusivity": {"100 °C": {"log10_of_D_in_cm²/s": {"r²SCAN": -18.4, "HSE06": -18.6, "DD-PBE0": -18.7, "HISS": -19.4, "HSE06, relaxed": -18.7}, "range_in_decades": 1.0, "log10_of_D_at_the_edge": {"r²SCAN": -18.4, "HSE06": -18.6, "DD-PBE0": -18.9, "HISS": -19.6, "HSE06, relaxed": -18.7}}, "200 °C": {"log10_of_D_in_cm²/s": {"r²SCAN": -14.9, "HSE06": -15.2, "DD-PBE0": -15.2, "HISS": -15.7, "HSE06, relaxed": -15.2}, "range_in_decades": 0.7, "log10_of_D_at_the_edge": {"r²SCAN": -14.9, "HSE06": -15.2, "DD-PBE0": -15.3, "HISS": -15.7, "HSE06, relaxed": -15.2}}, "300 °C": {"log10_of_D_in_cm²/s": {"r²SCAN": -12.6, "HSE06": -12.9, "DD-PBE0": -12.9, "HISS": -13.2, "HSE06, relaxed": -12.9}, "range_in_decades": 0.6, "log10_of_D_at_the_edge": {"r²SCAN": -12.6, "HSE06": -12.9, "HSE06, relaxed": -12.9}}, "400 °C": {"log10_of_D_in_cm²/s": {"r²SCAN": -11.0, "HSE06": -11.3, "DD-PBE0": -11.3, "HISS": -11.5, "HSE06, relaxed": -11.3}, "range_in_decades": 0.5, "log10_of_D_at_the_edge": {"r²SCAN": -11.0, "HSE06": -11.3, "DD-PBE0": -11.3, "HISS": -11.6, "HSE06, relaxed": -11.3}}}, "Arrhenius_fit_of_D": {"activation_energy_eV": {"r²SCAN": 1.23, "HSE06": 1.22, "DD-PBE0": 1.22, "HISS": 1.3, "HSE06, relaxed": 1.22}, "log10_of_D0_in_cm²/s": {"r²SCAN": -1.8, "HSE06": -2.2, "DD-PBE0": -2.2, "HISS": -1.8, "HSE06, relaxed": -2.2}}, "notes": ["The defect was undone at 32 minima of charge +2, and gains of up to 0.14 eV were added back at 9 of all 450.", "At 1 of these sites and saddles the modes failed, or didn't suit a minimum or a saddle, so the others' stand in."], "run_times": ["rough r²SCAN relaxations of a search, in our DFT code, 14 runs (168 atoms): 35 to 278 s each on 8 vCPUs (AMD EPYC).", "rough r²SCAN searches for saddles, from guesses or nudged elastic bands, with their descents, in our DFT code, 208 runs (167 atoms): 29 to 166 s each on one H200.", "rough r²SCAN relaxations of a search, in our DFT code, 96 runs (168 atoms): 8 to 48 s each on one H200.", "r²SCAN relaxation and single point, in our DFT code, 6 runs (167 atoms): 13 to 24 s each on one H200.", "single points in HSE06, DD-PBE0, HISS, with the search for lower states, in our DFT code, 17 runs (167 atoms): 38 to 61 s each on one H200.", "HSE06 relaxation and single point, in our DFT code, 6 runs (167 atoms): 20 to 31 s each on one H200.", "the whole cell's rough r²SCAN force constants, by finite differences, in our DFT code, 17 runs (167 atoms): 125 to 213 s each on one H200.", "r²SCAN saddle search and single point, in our DFT code, 11 runs (167 atoms): 14 to 25 s each on one H200.", "HSE06 saddle search and single point, in our DFT code, 11 runs (167 atoms): 29 to 39 s each on one H200.", "the molecule O₂ in each method, in our DFT code (2 atoms): 291 s on 8 vCPUs (AMD EPYC)."]}